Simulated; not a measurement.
{"material": "P4/mmm BaNb₄O₆(100) on R-3m RbTmO₂(0001)", "family": "metals on semiconductors and insulators", "design": {"substrate": "RbTmO2", "film": "BaNb4O6", "fit": 1}, "method": "One abrupt interface between two stoichiometric slabs in vacuum, at 0 K, with the film strained to the substrate. Indices are on the axes of each space group's standard setting. Each crystal was relaxed beforehand in r²SCAN+rVV10 in VASP. The learned potential PET-MAD ranked its faces and endings, and with D3 chose the arrangement, and but for magnetic metals and some other magnets set the film's thinning and inner displacements and each slab's far face, which DFT holds as they are. r²SCAN+rVV10 in our DFT code (PAW, 480 eV, dipole correction) relaxed up to 6 Å on each side of the interface, and the same atoms of each slab alone, for up to three pairs of endings. The values are those of the pair with the highest work of separation less the cost of its two cuts, which is the potential's less what the bare slabs gain in DFT. Band edges are those of the unstrained bulk crystals in HSE06, plus any spin–orbit shift from r²SCAN in VASP, lined up by the atoms' potentials in each slab's middle, and followed to the interface along any field there.", "check_against_measurements": {"summary": "The barriers were compared with published measurements on 249 pairs, whatever face was measured and with a pair's two barriers related by its measured gap, and were 0.45 eV off for electrons and 0.53 for holes (root mean square), with the largest misses on wide gaps. Their differences between two substrates under one metal beat predicting none, though for electrons only narrowly without the gaps of over 5 eV, but those between two metals on one substrate didn't: they were 0.44 eV off against 0.38, though 70% of those measured at 0.2 eV or more had the right sign. The works were compared with those of 62 pairs, mostly from liquid drops on ceramics or glass and then raised by 28% (the median by which the solid metals' calculated surface energies exceed their liquids' measured surface tensions), and were 0.76 J/m² too high on average, most of all on nitrides, SiC and diamond, and their differences were worse than predicting none (1.04 against 0.54 J/m²). The dipole is unchecked. Where two metals' barriers were calculated to differ by 0.65 eV or more, the measured difference was typically a third of that, so a ranking of metals is the calculation's, and may not hold in real contacts. The 25 electron barriers that were calculated at 0.6 eV or less, with 1.5 eV or more for holes, were 0.5 eV too low on average. About a fifth of the library was added after this comparison: most of its magnets, ordered alloys and semimetals, every crystal of over 24 atoms, and those with Pr, Nd or a noble gas. Eleven electron barriers with those metals, seven of them Cr's, were then 0.77 eV off, or 0.43 without Cr on BN, which was 2.2 eV too low. Three more were stopped unfinished.", "properties": {"electron barrier": {"bar": "missed, with an error in a change of substrate of 0.63 eV, against a bar of 0.40 and 1.31 for predicting no change", "least_change_taken_as_resolved": "0.65 eV"}, "hole barrier": {"bar": "missed, with an error in a change of substrate of 0.80 eV, against a bar of 0.40 and 1.71 for predicting no change", "least_change_taken_as_resolved": "0.8 eV"}}, "failed": {"a barrier's change between two metals on one substrate": "an error of 0.44 eV, against a bar of 0.40 and 0.38 for predicting no change", "work of separation": "an error in a change of 1.04 J/m², against a bar of 0.45 and 0.54 for predicting no change"}}, "known_limit": "Against measurements of liquid metals on crystals with a gap, this method's works of separation did worse than predicting no change. They are those of ideal, clean faces, and can be many times the measured ones, above all on diamond, SiC and nitrides. Where our DFT code holds a lanthanide's 4f shell in the core, it uses pslibrary's PAW files with an added f projector. That projector was set by agreement with VASP, so a repeat in VASP isn't wholly independent.", "warnings": ["The 4f electrons of Tm are held in the core, as for a trivalent atom, by pslibrary's PAW files with an added f projector that was set by agreement with VASP.", "Nothing tests how far the two crystals would react in time, or whether this interface could be grown. Other faces, endings or oxygen contents can give very different values."], "caution": "Some of these results are doubtful; see the notes after them.", "substrate": {"formula": "RbTmO2", "space_group": "R-3m", "lattice_lengths_A": [3.403, 3.403, 19.381], "face": "(0001)", "cells_in_the_ending": 2, "outer_planes_before_relaxing": "Rb, O₂ at 2.1 Å", "on_the_relaxed_bare_face": "each element's outermost atom lies at a depth of 0.0 Å for Rb, 1.8 Å for O and 2.9 Å for Tm", "hse06_gap_eV": 5.12, "r2scan_rvv10_gap_without_spin_orbit_coupling_eV": 4.12, "spin_orbit_coupling_included": true, "bare_ionisation_energy_eV": 2.19, "bare_electron_affinity_eV": -2.93}, "film": {"formula": "BaNb4O6", "space_group": "P4/mmm", "lattice_lengths_A": [4.181, 4.181, 8.195], "face": "(100)", "cells_in_the_ending": 1, "outer_planes_before_relaxing": "Nb₃O₃, BaNbO₃ at 2.1 Å", "on_the_relaxed_bare_face": "each element's outermost atom lies at a depth of 0.0 Å for O, 0.3 Å for Nb and 2.4 Å for Ba", "note": "The lattice lengths are the unstrained crystal's, and the bare levels the strained film's.", "bare_work_function_eV": 3.28}, "fit": "3 cells of BaNb₄O₆(100) on 10 of RbTmO₂(0001), with [01-1] along [5-1-40], in 100.3 Å² and 219 atoms; the film is strained by +1.0% and −3.3% in the plane and +0.8% along its normal", "values": {"electron_barrier_eV": 4.37, "hole_barrier_eV": 0.75, "work_of_separation_J_per_m2": 0.25, "shortest_distance_across_A": 3.37, "interface_dipole_eV": 1.85}, "standard_errors": {}, "definitions": {"electron_barrier_eV": "The substrate's conduction edge less the Fermi level.", "hole_barrier_eV": "The Fermi level less the substrate's valence edge.", "work_of_separation_J_per_m2": "The energy to part the interface into two relaxed slabs, with the film still strained.", "shortest_distance_across_A": "The shortest distance between an atom of the substrate and one of the film.", "interface_dipole_eV": "How far joining raises the film's levels against the substrate's, from where a common vacuum level puts them."}, "search": ["the learned potential PET-MAD, with D3's dispersion, relaxed 32 placings of 2 pairs of endings, and has a work of separation of 0.39 J/m² for this one", "RbTmO₂(0001) is made neutral by a partly filled outer plane, and ends, before relaxing and in 2 cells of its face, in Rb, O₂ at 2.1 Å", "BaNb₄O₆ ends, before relaxing and in one cell of its face, in Nb₃O₃, BaNbO₃ at 2.1 Å", "the potential has no spin, and was given Y in place of Tm"], "other_endings": ["in the same DFT with BaNb₄O₆ ending in BaNbO₃, Nb₃O₃ at 2.1 Å, which ranks 0.09 J/m² behind: electron barrier 4.34 eV, hole barrier 0.78 eV, dipole +0.63 eV and work of separation 0.23 J/m², with a bare work function of 2.04 eV for BaNb₄O₆ and O–Rb nearest across (its joined cell's furthest atom, of Rb, moved 0.39 Å; less sure, for states deep in a bare slab's gap)"], "bonding": "shortest distance across 3.37 Å (O–Rb, the film's atom first); contacts within 1.17 times their covalent radii and 0.7 Å of both atoms' shortest: Nb–Rb 6.0 per nm² at 3.53–3.97 Å", "structure": {"cell_A": [[-1.702, -8.842, 0.0], [10.21, -5.895, 0.0], [0.0, 0.0, 46.08]], "symbols": "Rb O O Tm Tm O O Rb Rb O O Tm Tm O O Rb Rb O O Tm Tm O O Rb Rb O O Tm Tm O O Rb Rb O O Tm Tm O O Rb Rb O O Tm Tm O O Rb Rb O O Tm Tm O O Rb Rb O O Tm Tm O O Rb Rb O O Tm Tm O O Rb Rb O O Tm Tm O O Rb Rb O O Tm Tm O O Rb Rb O O Tm Tm O O Rb Rb O O Tm Tm O O Rb Rb O O Tm Tm O O Rb Rb O O Tm Tm O O Rb Ba Nb O O O Nb Nb Nb O O O Ba Nb O O O Nb Nb Nb O O O Ba Nb O O O Nb Nb Nb O O O Ba Nb O O O Nb Nb Nb O O O Ba Nb O O O Nb Nb Nb O O O Ba Nb O O O Nb Nb Nb O O O Ba Nb O O O Nb Nb Nb O O O Ba Nb O O O Nb Nb Nb O O O Ba Nb O O O Nb Nb Nb O O O", "substrate_atoms": 120, "positions_from_the_learned_potential_A": [[4.98, -3.02, 6.55], [3.44, -3.9, 8.5], [3.34, -9.86, 8.4], [5.11, -10.8, 9.51], [3.39, -1.97, 9.66], [3.43, -11.77, 10.8], [1.66, -2.97, 10.75], [3.4, -9.82, 12.85], [3.4, -3.93, 12.85], [3.4, -1.96, 14.96], [5.1, -10.81, 14.96], [1.7, -2.95, 16.08], [3.4, -11.79, 16.08], [3.4, -9.82, 17.21], [3.4, -3.93, 17.21], [5.1, -10.81, 19.31], [1.7, -10.81, 19.31], [5.09, -2.96, 21.32], [5.14, -8.82, 21.36], [3.4, -3.93, 22.64], [3.42, -9.83, 22.5], [5.06, -10.83, 23.63], [1.76, -10.77, 23.72], [3.52, -11.73, 25.73], [1.58, -8.92, 6.55], [0.04, -9.8, 8.5], [1.64, -6.91, 8.4], [3.41, -7.85, 9.51], [-0.01, -7.86, 9.66], [1.72, -8.83, 10.8], [10.17, -5.91, 10.75], [1.7, -6.88, 12.85], [0.0, -9.82, 12.85], [-0.0, -7.86, 14.96], [3.4, -7.86, 14.96], [-1.7, -8.84, 16.08], [1.7, -8.84, 16.08], [1.7, -6.88, 17.21], [0.0, -9.82, 17.21], [3.4, -7.86, 19.31], [0.0, -7.86, 19.31], [1.68, -8.86, 21.31], [3.44, -5.87, 21.35], [1.69, -0.99, 22.63], [1.71, -6.87, 22.46], [3.36, -7.88, 23.61], [0.07, -7.81, 23.7], [1.81, -8.79, 25.55], [-0.13, -5.97, 6.55], [8.55, -12.74, 8.5], [-0.06, -3.96, 8.4], [1.71, -4.91, 9.51], [8.49, -10.81, 9.66], [0.02, -5.88, 10.8], [6.77, -11.81, 10.75], [0.0, -3.93, 12.85], [8.51, -12.77, 12.85], [8.51, -10.81, 14.96], [1.7, -4.91, 14.96], [6.81, -11.79, 16.08], [0.0, -5.89, 16.08], [0.0, -3.93, 17.21], [8.51, -12.77, 17.21], [1.7, -4.91, 19.31], [8.51, -10.81, 19.31], [-0.02, -5.9, 21.3], [1.74, -2.92, 21.36], [8.5, -12.78, 22.64], [0.01, -3.92, 22.47], [1.66, -4.93, 23.6], [8.57, -10.77, 23.71], [0.23, -5.73, 25.6], [8.38, -8.92, 6.55], [6.85, -9.8, 8.5], [8.44, -6.91, 8.4], [0.0, -1.96, 9.51], [6.79, -7.86, 9.66], [8.53, -8.83, 10.8], [5.07, -8.86, 10.75], [8.51, -6.88, 12.85], [6.81, -9.82, 12.85], [6.81, -7.86, 14.96], [-0.0, -1.96, 14.96], [5.1, -8.84, 16.08], [8.51, -8.84, 16.08], [8.51, -6.88, 17.21], [6.81, -9.82, 17.21], [0.0, -1.96, 19.31], [6.81, -7.86, 19.31], [8.48, -8.85, 21.3], [-1.67, -8.82, 21.37], [6.79, -9.83, 22.62], [8.52, -6.88, 22.49], [-0.05, -2.0, 23.62], [6.86, -7.84, 23.72], [8.54, -8.87, 25.62], [6.68, -5.97, 6.55], [5.14, -6.85, 8.5], [6.74, -3.96, 8.4], [6.81, -13.75, 9.51], [5.09, -4.92, 9.66], [6.83, -5.88, 10.8], [3.37, -5.91, 10.75], [5.1, -12.77, 12.85], [5.1, -6.88, 12.85], [5.1, -4.91, 14.96], [8.51, -4.91, 14.96], [3.4, -5.89, 16.08], [6.81, -5.89, 16.08], [5.1, -12.77, 17.21], [5.1, -6.88, 17.21], [8.51, -4.91, 19.31], [5.1, -4.91, 19.31], [6.78, -5.91, 21.32], [6.84, -11.77, 21.36], [5.09, -6.88, 22.63], [5.11, -12.76, 22.5], [8.47, -4.94, 23.62], [5.16, -4.88, 23.73], [6.92, -5.85, 25.57], [7.47, -10.62, 39.39], [0.37, -8.16, 39.4], [-1.62, -8.65, 39.53], [0.91, -10.18, 39.46], [-0.16, -6.13, 39.46], [-1.61, -8.65, 37.46], [0.91, -10.09, 37.44], [-0.16, -6.24, 37.43], [-0.76, -4.23, 37.48], [0.66, -1.84, 37.35], [8.03, -12.51, 37.35], [7.47, -10.62, 35.28], [0.37, -8.16, 35.24], [-1.62, -8.65, 35.29], [0.93, -10.19, 35.28], [-0.19, -6.13, 35.28], [-1.62, -8.65, 33.2], [0.92, -10.1, 33.2], [-0.18, -6.23, 33.21], [-0.76, -4.23, 33.17], [0.67, -1.84, 33.14], [8.02, -12.51, 33.14], [7.46, -10.63, 31.09], [0.37, -8.17, 30.97], [-1.62, -8.66, 31.06], [0.95, -10.2, 31.03], [-0.21, -6.14, 31.03], [-1.63, -8.66, 29.01], [0.94, -10.09, 29.04], [-0.21, -6.25, 29.04], [-0.79, -4.23, 29.08], [0.67, -1.73, 28.57], [7.99, -12.64, 28.55], [1.23, -3.75, 39.39], [4.34, -7.17, 39.4], [2.35, -7.67, 39.53], [4.88, -9.2, 39.46], [3.81, -5.15, 39.46], [2.36, -7.67, 37.46], [4.88, -9.1, 37.44], [3.81, -5.26, 37.43], [3.21, -3.25, 37.48], [2.92, -9.7, 37.35], [1.79, -5.64, 37.35], [1.23, -3.74, 35.28], [4.34, -7.18, 35.24], [2.35, -7.66, 35.29], [4.9, -9.21, 35.28], [3.78, -5.15, 35.28], [2.36, -7.67, 33.2], [4.9, -9.11, 33.2], [3.79, -5.24, 33.2], [3.21, -3.25, 33.18], [2.94, -9.7, 33.14], [1.78, -5.63, 33.14], [1.22, -3.75, 31.07], [4.34, -7.17, 30.96], [2.36, -7.66, 31.07], [4.92, -9.2, 31.01], [3.77, -5.15, 31.01], [2.35, -7.67, 29.03], [4.9, -9.09, 29.0], [3.79, -5.26, 29.01], [3.26, -3.24, 29.08], [2.93, -9.52, 28.39], [1.78, -5.77, 28.5], [3.5, -11.61, 39.39], [8.31, -6.19, 39.4], [6.32, -6.69, 39.53], [8.85, -8.22, 39.46], [6.08, -13.01, 39.46], [6.33, -6.69, 37.46], [8.85, -8.12, 37.44], [6.07, -13.11, 37.43], [5.48, -11.11, 37.48], [6.89, -8.72, 37.35], [5.76, -4.65, 37.35], [3.5, -11.6, 35.28], [8.32, -6.2, 35.24], [6.33, -6.68, 35.29], [8.87, -8.23, 35.28], [6.05, -13.01, 35.28], [6.32, -6.69, 33.2], [8.86, -8.14, 33.2], [6.06, -13.1, 33.21], [5.48, -11.11, 33.18], [6.91, -8.72, 33.14], [5.75, -4.65, 33.14], [3.48, -11.59, 31.11], [8.31, -6.19, 30.98], [6.32, -6.68, 31.07], [8.87, -8.23, 31.04], [6.02, -13.0, 31.03], [6.33, -6.66, 29.02], [8.86, -8.13, 29.05], [6.03, -13.09, 29.04], [5.43, -11.09, 29.08], [6.89, -8.52, 28.39], [5.76, -4.81, 28.34]], "relaxed_positions_A": [[4.98, -3.02, 6.55], [3.44, -3.9, 8.5], [3.34, -9.86, 8.4], [5.11, -10.8, 9.51], [3.39, -1.97, 9.66], [3.43, -11.77, 10.8], [1.66, -2.97, 10.75], [3.4, -9.82, 12.85], [3.4, -3.93, 12.85], [3.4, -1.96, 14.96], [5.1, -10.81, 14.96], [1.7, -2.95, 16.08], [3.4, -11.79, 16.08], [3.4, -9.82, 17.21], [3.4, -3.93, 17.21], [5.1, -10.81, 19.31], [1.7, -10.81, 19.31], [5.08, -2.96, 21.38], [5.14, -8.83, 21.43], [3.39, -3.93, 22.61], [3.41, -9.82, 22.48], [5.06, -10.83, 23.59], [1.76, -10.78, 23.68], [3.52, -11.73, 25.58], [1.58, -8.92, 6.55], [0.04, -9.8, 8.5], [1.64, -6.91, 8.4], [3.41, -7.85, 9.51], [-0.01, -7.86, 9.66], [1.72, -8.83, 10.8], [10.17, -5.91, 10.75], [1.7, -6.88, 12.85], [0.0, -9.82, 12.85], [0.0, -7.86, 14.96], [3.4, -7.86, 14.96], [-1.7, -8.84, 16.08], [1.7, -8.84, 16.08], [1.7, -6.88, 17.21], [0.0, -9.82, 17.21], [3.4, -7.86, 19.31], [0.0, -7.86, 19.31], [1.67, -8.86, 21.38], [3.43, -5.87, 21.42], [1.68, -0.99, 22.62], [1.71, -6.87, 22.46], [3.36, -7.88, 23.56], [0.07, -7.81, 23.67], [1.85, -8.78, 25.47], [-0.13, -5.97, 6.55], [8.55, -12.74, 8.5], [-0.06, -3.96, 8.4], [1.71, -4.91, 9.51], [8.49, -10.81, 9.66], [0.02, -5.88, 10.8], [6.77, -11.81, 10.75], [0.0, -3.93, 12.85], [8.51, -12.77, 12.85], [8.51, -10.81, 14.96], [1.7, -4.91, 14.96], [6.81, -11.79, 16.08], [0.0, -5.89, 16.08], [0.0, -3.93, 17.21], [8.51, -12.77, 17.21], [1.7, -4.91, 19.31], [8.51, -10.81, 19.31], [-0.03, -5.91, 21.38], [1.73, -2.92, 21.43], [8.5, -12.78, 22.62], [0.01, -3.92, 22.47], [1.66, -4.94, 23.57], [8.57, -10.77, 23.68], [0.2, -5.78, 25.5], [8.38, -8.92, 6.55], [6.85, -9.8, 8.5], [8.44, -6.91, 8.4], [0.0, -1.96, 9.51], [6.79, -7.86, 9.66], [8.53, -8.83, 10.8], [5.07, -8.86, 10.75], [8.51, -6.88, 12.85], [6.81, -9.82, 12.85], [6.81, -7.86, 14.96], [0.0, -1.96, 14.96], [5.1, -8.84, 16.08], [8.51, -8.84, 16.08], [8.51, -6.88, 17.21], [6.81, -9.82, 17.21], [0.0, -1.96, 19.31], [6.81, -7.86, 19.31], [8.48, -8.86, 21.38], [-1.67, -8.83, 21.44], [6.79, -9.84, 22.6], [8.52, -6.87, 22.48], [-0.05, -2.0, 23.59], [6.86, -7.83, 23.67], [8.55, -8.84, 25.51], [6.68, -5.97, 6.55], [5.14, -6.85, 8.5], [6.74, -3.96, 8.4], [6.81, -13.75, 9.51], [5.09, -4.92, 9.66], [6.83, -5.88, 10.8], [3.37, -5.91, 10.75], [5.1, -12.77, 12.85], [5.1, -6.88, 12.85], [5.1, -4.91, 14.96], [8.51, -4.91, 14.96], [3.4, -5.89, 16.08], [6.81, -5.89, 16.08], [5.1, -12.77, 17.21], [5.1, -6.88, 17.21], [8.51, -4.91, 19.31], [5.1, -4.91, 19.31], [6.78, -5.91, 21.38], [6.84, -11.77, 21.43], [5.09, -6.88, 22.6], [5.11, -12.76, 22.48], [8.46, -4.94, 23.58], [5.16, -4.88, 23.67], [6.9, -5.85, 25.46], [7.47, -10.62, 39.32], [0.37, -8.15, 39.33], [-1.62, -8.65, 39.46], [0.91, -10.18, 39.39], [-0.16, -6.13, 39.39], [-1.61, -8.65, 37.39], [0.91, -10.08, 37.37], [-0.17, -6.23, 37.36], [-0.76, -4.23, 37.41], [0.65, -1.84, 37.28], [8.03, -12.51, 37.28], [7.46, -10.62, 35.21], [0.37, -8.16, 35.17], [-1.62, -8.64, 35.22], [0.93, -10.19, 35.21], [-0.19, -6.13, 35.21], [-1.61, -8.65, 33.14], [0.91, -10.09, 33.15], [-0.17, -6.23, 33.14], [-0.76, -4.23, 33.12], [0.65, -1.84, 33.06], [8.03, -12.52, 33.06], [7.47, -10.62, 31.02], [0.37, -8.16, 30.91], [-1.61, -8.65, 30.97], [0.94, -10.19, 30.97], [-0.19, -6.13, 30.98], [-1.61, -8.65, 28.94], [0.91, -10.12, 28.98], [-0.17, -6.19, 28.99], [-0.76, -4.23, 29.05], [0.66, -1.81, 28.68], [8.03, -12.54, 28.68], [1.23, -3.74, 39.32], [4.34, -7.17, 39.33], [2.35, -7.67, 39.46], [4.88, -9.2, 39.39], [3.81, -5.15, 39.39], [2.36, -7.67, 37.39], [4.88, -9.1, 37.37], [3.81, -5.25, 37.36], [3.21, -3.25, 37.41], [2.92, -9.7, 37.28], [1.79, -5.63, 37.28], [1.23, -3.74, 35.21], [4.34, -7.18, 35.17], [2.35, -7.66, 35.22], [4.9, -9.21, 35.21], [3.78, -5.15, 35.21], [2.36, -7.67, 33.14], [4.88, -9.11, 33.15], [3.8, -5.25, 33.14], [3.21, -3.25, 33.13], [2.92, -9.69, 33.06], [1.79, -5.64, 33.06], [1.22, -3.73, 31.01], [4.34, -7.18, 30.9], [2.36, -7.66, 30.98], [4.89, -9.21, 30.96], [3.8, -5.14, 30.96], [2.36, -7.64, 28.96], [4.88, -9.15, 28.97], [3.8, -5.2, 28.97], [3.24, -3.23, 29.05], [2.91, -9.61, 28.55], [1.79, -5.65, 28.66], [3.5, -11.6, 39.32], [8.31, -6.19, 39.33], [6.32, -6.68, 39.46], [8.85, -8.22, 39.39], [6.07, -13.01, 39.39], [6.33, -6.68, 37.39], [8.85, -8.12, 37.37], [6.07, -13.11, 37.36], [5.48, -11.11, 37.41], [6.89, -8.72, 37.28], [5.76, -4.65, 37.28], [3.49, -11.6, 35.21], [8.31, -6.2, 35.17], [6.32, -6.68, 35.22], [8.87, -8.22, 35.21], [6.05, -13.0, 35.21], [6.33, -6.69, 33.14], [8.85, -8.12, 33.14], [6.07, -13.11, 33.15], [5.47, -11.11, 33.13], [6.89, -8.72, 33.06], [5.76, -4.66, 33.06], [3.49, -11.6, 31.05], [8.31, -6.19, 30.91], [6.33, -6.69, 30.98], [8.87, -8.22, 30.98], [6.05, -13.01, 30.97], [6.33, -6.71, 28.96], [8.86, -8.17, 28.99], [6.08, -13.07, 28.98], [5.44, -11.12, 29.05], [6.9, -8.7, 28.65], [5.78, -4.74, 28.54]], "largest_force_eV_per_A": 0.062}, "notes_on_the_results": {"warnings": ["Alone, the slab of RbTmO₂ has states deep in its gap, as a face that isn't fully reconstructed does. Its bare levels, the dipole and the work may therefore be far from a real surface's, and so may the line-up where the crystals hardly bond."]}, "run_times": ["structure search with the learned potential PET-MAD and D3 (219 atoms): 324 s on 16 vCPUs (AMD EPYC).", "r²SCAN+rVV10 potentials and edges of a bulk crystal in our DFT code (4 atoms): 5 s on 16 vCPUs (AMD EPYC).", "HSE06 band edges of a bulk crystal in our DFT code (4 atoms): 40 s on 16 vCPUs (AMD EPYC).", "r²SCAN+rVV10 relaxation of a slab in our DFT code, 5 runs (99 to 219 atoms): 117 to 3,163 s each on 16 vCPUs (AMD EPYC, Intel Xeon).", "r²SCAN+rVV10 single point of a slab in our DFT code, 2 runs (219 atoms): 427 to 701 s each on 60 vCPUs (AMD EPYC, Intel Xeon).", "r²SCAN+rVV10 single point of a slab in our DFT code, 3 runs (99 to 120 atoms): 67 to 181 s each on 16 vCPUs (Intel Xeon)."]}